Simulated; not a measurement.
{"formula": "La3Bi5O12", "space_group": "I-43m", "property": "effective masses", "method": {"name": "r²SCAN without spin–orbit coupling or phonons, as the bare bands' conductivity masses, averaged over each edge's carriers at 300 K", "program": "The DFT code and BoltzTraP2 26.3.1"}, "notes": ["The distance to the next band is the least at one k-point, among the states within 0.1 eV of the edge.", "Spin–orbit coupling on its heavy atoms can change the masses markedly.", "Coordinates of k are in the reciprocal axes of the conventional cell.", "The remaining notes are on the crystal's structure and ground state.", "With spin–orbit coupling a gap in r²SCAN is usually too narrow, so it needn't be nearer the real one than the gap without."], "caution": "Some of these results are doubtful; see the notes after them.", "structure": {"cell": {"a": 11.355}, "sites": [["La", "12d", 0.25, 0.5, 0], ["Bi", "8c", 0.2446, 0.2446, 0.2446], ["Bi", "12e", 0.2786, 0, 0], ["O", "24g", 0.1032, 0.1032, 0.3884], ["O", "24g", 0.1359, 0.1359, 0.6621]], "relaxed_in": "r²SCAN", "starting_structure": "a guess, made by putting other elements into another crystal's structure, and relaxing or resizing it with learned potentials"}, "values": {"electron_mass_mₑ": 3.2, "electron_density_of_states_mass_mₑ": 8.2, "effective_density_of_conduction_states_at_300_K_per_cm3": 5.9e+20, "conduction_bottom_at": "near k = (0.27, 0.2, 0.2)", "distance_to_the_next_conduction_band_eV": 0.02, "hole_mass_mₑ": 6.6, "hole_density_of_states_mass_mₑ": 12, "effective_density_of_valence_states_at_300_K_per_cm3": 1e+21, "valence_top_at": "near k = (0.27, 0.2, 0.2)", "distance_to_the_next_valence_band_eV": 0.0}, "ground_state": {"method": "r²SCAN", "program": "dft", "energy_above_hull_meV_per_atom": 0, "magnetic_order": "none"}, "notes_on_the_results": {"notes": ["The remaining notes are on the crystal's structure and ground state.", "The ground state's band edges weren't searched for again with spin–orbit coupling, so its gap with that may be too wide.", "Without spin–orbit coupling, a wide gap in r²SCAN of an oxide of Bi is typically within about 10% of the measured edge of absorption."], "on_the_method": {"known_error": "We have no test on bands as narrow as its electrons' and holes', whose masses depend strongly on the functional, and whose real carriers often hop as small polarons."}}, "run_times": {"this_property": ["r²SCAN single point with band energies, 5 runs (40 atoms, 3×3×3 k-mesh): from 18 s (bands at 10 k-points) to 3.7 min (bands at 320 k-points) on 16 vCPUs (AMD EPYC), summing to 10 min.", "r²SCAN single point with band energies, 2 runs (40 atoms, 3×3×3 k-mesh, bands at 2 k-points): 26 to 37 s each on 4 vCPUs (AMD EPYC).", "BoltzTraP2, band interpolation and Boltzmann transport (40 atoms, 12 bands, 162 irreducible k-points): 9 s on 4 vCPUs (AMD EPYC).", "Together these used 2.8 vCPU-hours."]}}